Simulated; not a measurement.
{"subject": "Segregation of Ru to the Σ3 (111)[1-10] symmetric tilt boundary of Mo (bcc)", "series": ["Guests at the Σ3 (111)[1-10] symmetric tilt boundary of Mo (bcc), in which the guest changes", "Ru at the grain boundaries of Mo (bcc), in which the boundary changes", "Ru at the Σ3 (111)[1-10] symmetric tilt boundary of bcc metals, in which the host changes"], "method": "Plane-wave PAW r²SCAN, at a cutoff of 450 eV, with no spin–orbit coupling, zero-point energy or entropy. The periodic cell has 120 sites and one guest for every 0.69 nm² of the boundary, 8.9 Å from its images. Its size is fixed, and its second boundary, whose atoms are held, is 13.9 Å away. The learned potential PET-MAD proposed forms at the boundary from 24 starts. r²SCAN relaxed 6 of those forms, mostly the likeliest to be lowest. The perfect crystal, in a cell of 128 sites, was searched likewise. The starts had the guest both on sites and in holes, and an atom that it replaces goes to the perfect crystal. The boundary has more symmetry than the whole cell, so some of the forms that were relaxed may be near copies. Only the lowest of any that match is listed. A guest beside a vacancy wasn't tried, and a large one may lie lower there. Relaxations ran to 0.015 eV/Å, looser than the program's default, on 6 k-points with a Gaussian smearing of 0.25 eV. Each energy is a single point on 30 k-points, at a smearing of 0.15 eV, with a search for lower electronic states, extrapolated to no smearing. In those the program solves a few k-points and interpolates to the rest, which isn't its default, and the search's trials take a coarser mesh. The other cells' meshes are about as dense. The other methods are such single points on r²SCAN's lowest structures, scaled to their own volume of Mo: PBEsol (360 eV, lengths × 0.9932) and RPBE (360 eV, lengths × 1.008). Neighbours are an element's atoms up to 1.25 times as far as its nearest. A segregation energy is a form's energy less that of the guest's lowest form in the perfect crystal, so a negative one means that the boundary binds it. Whether the guest would dissolve or precipitate isn't tested.", "known_errors": "In our tests on 14 cases in metals, twice the area moved the lowest segregation energy by 0.04 eV on average (6% of the mean size, and at most 0.20 eV), and the change in the work of separation by 0.05 eV on average (5% of the mean size, and at most 0.39 eV). Harder searches on other potentials found a form over 0.05 eV lower, in the bulk or at the boundary, in none of 40 random cases, and on the faces in 1 of 40.", "lab_check": "This sort missed its lab check, of segregation energies in metals. Differences between guests' enthalpies in one metal were off by 0.43 eV, or 139% of their measured size. The median of three of our higher-energy boundaries stood for a polycrystal. Ours is the lowest site's energy at 0 K, while a measurement is made hot, and averages over many sites.", "clean_boundary": {"method": "r²SCAN", "crystal": "bcc", "sigma": 3, "disorientation_deg": 60.0, "energy_J_m2": 2.026, "excess_volume_A": 0.26, "work_of_separation_J_m2": 4.41, "roomiest_hole_radius_A": 2.1, "roomiest_hole_radius_in_the_bulk_A": 1.76, "repeat_in_coincidence_cells": 1, "found_by": "A search of 2,861 trials on interatomic potentials, ranked by the learned PET-MAD, varied the grains' slide, the boundary's number of atoms and its repeat, at the crystal's composition. r²SCAN relaxed the lowest candidates, and this is the lowest of those that ended soundly, or the simplest that ties with it. Another form lies within 3% of its energy."}, "in_the_perfect_crystal": [{"form": "in place of Mo", "r²SCAN": {"site_without_the_guest": {"neighbours": "14 Mo at a mean 2.91 Å", "Voronoi_volume_A3": 15.6}, "guest_to_neighbours_A": {"Mo": [2.74, 2.74, 2.74, 2.74, 2.74, 2.74, 2.74, 2.74, 3.12, 3.12, 3.12, 3.12, 3.12, 3.12]}, "guest_Voronoi_volume_A3": 15.7, "largest_move_of_the_host_A": 0.03, "guest_Bader_charge_e": -0.86}}], "at_the_boundary": [{"form": "in place of Mo, 1.2 Å from the plane (the tightest site)", "r²SCAN": {"site_without_the_guest": {"neighbours": "10 Mo at a mean 2.77 Å", "Voronoi_volume_A3": 15.4}, "guest_to_neighbours_A": {"Mo": [2.44, 2.49, 2.62, 2.62, 2.63, 2.85, 2.93, 2.94, 2.94, 2.96, 3.0]}, "guest_Voronoi_volume_A3": 15.0, "largest_move_of_the_host_A": 0.15, "guest_Bader_charge_e": -1.03, "segregation_energy_eV": -1.18}}, {"form": "in place of Mo, on the plane (the roomiest site)", "r²SCAN": {"site_without_the_guest": {"neighbours": "14 Mo at a mean 3.00 Å", "Voronoi_volume_A3": 18.1}, "guest_to_neighbours_A": {"Mo": [2.73, 2.74, 2.82, 2.85, 2.85, 2.85, 2.94, 2.96, 3.11, 3.12, 3.18, 3.21, 3.26, 3.27]}, "guest_Voronoi_volume_A3": 18.0, "largest_move_of_the_host_A": 0.03, "guest_Bader_charge_e": -0.72, "segregation_energy_eV": -0.81}}, {"form": "in place of Mo, 1.9 Å from the plane", "r²SCAN": {"site_without_the_guest": {"neighbours": "13 Mo at a mean 2.93 Å", "Voronoi_volume_A3": 17.0}, "guest_to_neighbours_A": {"Mo": [2.62, 2.64, 2.65, 2.72, 2.75, 2.76, 2.78, 3.11, 3.13, 3.15, 3.16, 3.2, 3.26]}, "guest_Voronoi_volume_A3": 16.7, "largest_move_of_the_host_A": 0.06, "guest_Bader_charge_e": -0.76, "segregation_energy_eV": -0.46}}, {"form": "interstitial, on the plane", "r²SCAN": {"nearest_site_of_the_clean_cell_A": 1.92, "guest_to_neighbours_A": {"Mo": [2.31, 2.31, 2.64, 2.64, 2.65, 2.83, 2.83, 2.87, 2.88]}, "guest_Voronoi_volume_A3": 13.9, "largest_move_of_the_host_A": 0.4, "guest_Bader_charge_e": -0.96, "segregation_energy_eV": -0.19}}], "lowest_form": {"segregation_energy_eV": {"r²SCAN": -1.18, "PBEsol": -1.12, "RPBE": -1.08}, "agreement": "The methods agree on the sign. In r²SCAN, PBEsol and RPBE the boundary binds the guest. They span 0.10 eV, or 8% of the largest."}, "cohesion": {"method": "The cell is parted at the weakest cut that was found for the clean boundary (others may be as weak) by 13 Å of vacuum, with a dipole correction, and relaxed. The change in the work of separation is the guest's energy on the faces less that in its lowest form at the boundary (Rice and Wang's measure), so a positive one strengthens it and a negative one embrittles it. This is ideal brittle parting, with no plasticity, and it matters only as far as the guest gathers there. r²SCAN relaxed 3 of the potential's forms on the faces.", "lab_check": "This sort passed its lab check, of the sign of a guest's effect on cohesion in metals. Most of those measurements are loose, and the size of the change is unchecked.", "with_the_guest_in_its_lowest_form_on_or_just_under_either_face": {"form": "in place of Mo, in the outermost plane of a face", "r²SCAN": {"site_without_the_guest": {"neighbours": "7 Mo at a mean 2.76 Å"}, "guest_to_neighbours_A": {"Mo": [2.43, 2.65, 2.66, 2.66, 2.94, 2.94, 2.94]}, "largest_move_of_the_host_A": 0.05, "guest_Bader_charge_e": -0.74, "change_in_work_function_eV": 0.08, "segregation_energy_eV": -0.84}, "change_in_work_of_separation_eV_per_guest": {"r²SCAN": 0.33, "PBEsol": 0.36, "RPBE": 0.24}, "at_this_coverage": {"r²SCAN": {"J_m2": 0.08, "percent_of_the_clean_work": 1.7}}, "agreement": "The methods agree on the sign. In r²SCAN, PBEsol and RPBE it raises the work of separation of the boundary. They span 0.12 eV, or 33% of the largest."}, "with_the_guest_left_where_that_cut_finds_it": "the same form"}, "structure": {"about": "The lowest form at the boundary, relaxed in r²SCAN, in Å, from the guest outwards. The boundary is normal to z.", "cell": [[8.912, 0.0, 0.0], [4.456, 7.718, 0.0], [0.0, 0.0, 27.811]], "atoms": "Ru 0.00 0.00 0.00; Mo 0.08 -0.18 2.43; Mo -0.01 0.03 -2.49; Mo -0.01 -2.57 -0.51; Mo -2.22 1.31 -0.48; Mo 2.22 1.31 -0.49; Mo 0.04 2.48 1.40; Mo 2.20 -1.25 -1.47; Mo -2.19 -1.38 1.39; Mo -2.22 -1.25 -1.47; Mo -0.01 2.57 -1.46; Mo 2.28 -1.38 1.38; Mo -2.13 1.08 3.30; Mo 2.30 1.08 3.28; Mo -0.01 -2.53 -3.31; Mo 2.21 1.31 -3.31; Mo -2.23 1.31 -3.31; Mo 0.09 -2.75 3.26; Mo 2.22 -3.83 0.14; Mo -2.23 -3.84 0.14; Mo 4.45 0.02 0.14; Mo 0.09 2.36 4.21; Mo 2.22 -1.26 -4.21; Mo -2.12 -1.49 4.20; Mo -2.13 3.64 2.56; Mo -2.25 -1.26 -4.21; Mo -0.01 2.62 -4.21; Mo 2.30 -1.49 4.19; Mo 2.30 3.65 2.56; Mo 2.21 -3.84 -2.41; Mo -2.23 -3.84 -2.41; Mo 4.45 0.04 -2.40; Mo -4.36 -0.21 2.57; Mo 0.09 -0.21 5.12; Mo -0.01 0.03 -5.15; Mo -4.46 -2.55 -0.53; Mo 4.50 2.48 1.38; Mo 4.45 2.60 -1.50; Mo -4.47 -2.54 -3.29; Mo -4.37 -2.76 3.30; Mo -2.14 1.08 6.03; Mo 2.32 1.07 6.03; Mo -0.02 -2.54 -6.04; Mo 2.21 1.32 -6.04; Mo -2.24 1.32 -6.04; Mo 4.54 2.37 4.21; Mo 0.09 -2.78 6.03; Mo 4.44 2.61 -4.21; Mo -2.14 3.66 5.14; Mo 2.32 3.66 5.14; Mo -4.37 -0.20 5.15; Mo 2.21 -3.82 -5.13; Mo -2.24 -3.82 -5.13; Mo 4.44 0.03 -5.13; Mo 0.09 2.36 6.93; Mo -2.14 -1.50 6.93; Mo 2.21 -1.25 -6.96; Mo -2.25 -1.25 -6.96; Mo -0.02 2.61 -6.96; Mo 2.32 -1.49 6.93; Mo 0.09 -0.21 7.85; Mo -0.02 0.04 -7.86; Mo -4.47 -2.54 -6.04; Mo -4.37 -2.78 6.03; Mo 4.55 2.36 6.94; Mo 4.44 2.61 -6.96; Mo -2.14 3.65 7.86; Mo 2.32 3.65 7.86; Mo -4.36 -0.21 7.86; Mo 2.21 -3.82 -7.86; Mo -2.24 -3.82 -7.86; Mo 4.44 0.04 -7.86; Mo -2.14 1.07 8.76; Mo -0.02 -2.54 -8.76; Mo 2.32 1.07 8.76; Mo 2.21 1.32 -8.76; Mo -2.24 1.32 -8.76; Mo 0.09 -2.79 8.76; Mo 0.09 2.35 9.68; Mo 2.21 -1.24 -9.69; Mo -2.25 -1.24 -9.69; Mo -2.13 -1.51 9.68; Mo -0.02 2.62 -9.69; Mo 2.32 -1.51 9.68; Mo -4.47 -2.54 -8.76; Mo -4.36 -2.79 8.76; Mo 0.09 -0.22 10.59; Mo -0.02 0.03 -10.63; Mo 4.55 2.35 9.68; Mo 4.43 2.61 -9.69; Mo -2.14 3.64 10.59; Mo 2.32 3.64 10.59; Mo -4.36 -0.22 10.59; Mo 2.21 -3.82 -10.63; Mo -2.25 -3.82 -10.63; Mo 4.44 0.03 -10.63; Mo -0.02 -2.53 -11.33; Mo 2.21 1.33 -11.33; Mo -2.25 1.33 -11.33; Mo -2.14 1.07 11.48; Mo 2.32 1.07 11.48; Mo 0.09 -2.79 11.48; Mo -4.48 -2.53 -11.33; Mo -4.37 -2.79 11.48; Mo 0.09 2.35 12.41; Mo -2.14 -1.51 12.41; Mo 2.32 -1.51 12.41; Mo 0.03 2.48 -12.54; Mo -2.19 -1.38 -12.54; Mo 2.26 -1.38 -12.54; Mo 0.09 -0.22 13.35; Mo 4.55 2.35 12.41; Mo 4.49 2.48 -12.54; Mo -2.14 1.06 -13.76; Mo 2.32 1.06 -13.76; Mo -2.14 3.64 13.35; Mo 2.31 3.64 13.35; Mo 0.09 -2.80 -13.76; Mo -4.37 -0.22 13.35; Mo -4.37 -2.80 -13.76"}, "run_times": ["relaxations with the learned potential PET-MAD, which propose the guest's sites, 3 runs (120 to 128 atoms): 71 to 114 s each on 16 vCPUs (AMD EPYC, Intel Xeon).", "r²SCAN relaxation, 12 runs (120 to 129 atoms): 177 to 590 s each on 8 vCPUs (AMD EPYC).", "r²SCAN single point, with a search for lower electronic states, in the DFT code (128 atoms): 340 s on 16 vCPUs (AMD EPYC).", "r²SCAN single point, with a search for lower electronic states, in the DFT code, 8 runs (120 to 128 atoms): 45 to 62 s each on one H200.", "PBEsol stresses of the perfect crystal, for its lattice, in the DFT code (1 atoms): 5 s on 16 vCPUs (AMD EPYC).", "PBEsol single point, with a search for lower electronic states, in the DFT code, 5 runs (120 to 128 atoms): 25 to 30 s each on one H200.", "RPBE stresses of the perfect crystal, for its lattice, in the DFT code (1 atoms): 4 s on 16 vCPUs (AMD EPYC).", "RPBE single point, with a search for lower electronic states, in the DFT code, 5 runs (120 to 128 atoms): 15 to 25 s each on one H200.", "r²SCAN single point, with a search for lower electronic states, in the DFT code, 2 runs (120 atoms): 48 to 70 s each on one H100.", "PBEsol single point, with a search for lower electronic states, in the DFT code (120 atoms): 28 s on one H100.", "r²SCAN relaxation, in which at least one calculation stopped for want of memory, 5 runs: 527 to 799 s each on 8 vCPUs (AMD EPYC).", "r²SCAN relaxation, 5 runs (120 to 121 atoms): 16 to 20 s each on one H200.", "RPBE single point, with a search for lower electronic states, in the DFT code (120 atoms): 33 s on one H100."]}